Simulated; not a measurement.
{"material": "amorphous Si₄₇La₃₆Sr₉Ti₈ oxide", "family": "silicate, aluminate and oxynitride glasses", "design": {"Al": 0, "Mg": 0, "Sr": 9, "La": 36, "Y": 0, "Sc": 0, "Ta": 0, "Ti": 8, "nitrogen": 0}, "nominal_atomic_percent": {"Si": 17.22, "La": 13.19, "Sr": 3.3, "Ti": 2.93, "O": 63.37}, "method": "One small cell of this glass, which a learned potential quenched from the melt. r²SCAN in the DFT code relaxed the atoms without spin, in a cell whose volume the potential had set, and HSE06 was run on the result. A gap lies between a cell's highest filled and lowest empty levels at Γ, so tail and defect states count. The formation energy is from the elements' crystals and O₂ and N₂ molecules, with no correction. The quench is many orders of magnitude faster than any real melt's, and the glass has no hydrogen or pores, so a deposited film may be denser or lighter. This composition may crystallise or unmix when it is really melted.", "check_against_measurements": "None of these values has been checked against measurements.", "atoms_in_the_cell": {"La": 10, "O": 50, "Si": 14, "Sr": 3, "Ti": 2}, "shows_crystalline_order": false, "formation_energy_ev_per_atom": -3.285, "r2scan_gap_ev": 3.972, "hse06_gap_ev": 5.298, "relaxation": {"converged": true, "steps": 10, "energy_change_ev": -0.154, "largest_force_left_ev_per_angstrom": 0.047}, "structure_from_the_learned_potential": {"cubic_cell_side_angstrom": 10.527, "positions_angstrom": {"La": [[5.827, 4.052, 9.271], [8.884, 4.366, 1.454], [4.053, 8.316, 3.732], [8.404, 0.308, 2.271], [4.94, 10.394, 8.372], [10.248, 9.995, 9.107], [4.725, 1.062, 2.181], [7.707, 4.634, 5.347], [2.542, 4.849, 1.204], [6.181, 7.478, 0.838]], "O": [[5.371, 3.086, 5.146], [4.46, 3.826, 2.261], [9.764, 3.191, 5.678], [1.619, 8.445, 0.128], [0.433, 7.349, 2.317], [1.989, 2.119, 1.582], [10.247, 8.872, 6.019], [3.636, 7.019, 1.201], [0.898, 4.104, 2.779], [6.468, 1.018, 3.812], [7.126, 4.116, 3.164], [4.232, 8.33, 9.515], [6.308, 1.714, 9.081], [6.357, 4.997, 0.898], [8.316, 3.056, 10.084], [0.194, 5.065, 10.278], [9.277, 0.493, 4.781], [2.984, 2.341, 6.027], [4.602, 4.239, 7.345], [1.027, 1.399, 9.349], [6.732, 9.03, 8.059], [7.554, 2.156, 5.876], [6.803, 1.685, 1.158], [0.826, 5.367, 7.535], [3.287, 4.904, 5.257], [10.342, 9.753, 1.274], [2.497, 6.347, 9.523], [5.375, 0.693, 6.334], [5.553, 9.308, 2.139], [2.158, 7.792, 5.412], [5.168, 8.082, 6.048], [3.796, 0.662, 10.411], [7.578, 9.221, 5.579], [9.551, 1.073, 7.357], [8.118, 4.741, 7.776], [9.11, 8.685, 3.616], [8.414, 6.885, 1.702], [1.395, 8.456, 7.887], [8.391, 0.321, 10.225], [3.274, 3.456, 10.008], [5.523, 6.265, 3.026], [2.244, 9.243, 2.581], [9.334, 6.0, 4.012], [1.317, 1.728, 4.115], [3.651, 0.442, 4.166], [9.318, 7.068, 8.739], [7.498, 6.905, 6.692], [1.883, 10.426, 6.061], [9.847, 2.16, 2.288], [6.697, 6.374, 9.198]], "Si": [[9.423, 7.199, 2.922], [3.045, 7.666, 10.349], [1.029, 8.784, 1.671], [4.017, 3.648, 5.926], [1.355, 8.866, 6.304], [5.785, 4.76, 2.444], [9.143, 1.704, 5.944], [9.076, 9.416, 5.086], [6.658, 8.35, 6.614], [0.852, 2.461, 2.733], [6.122, 1.59, 5.262], [7.482, 1.649, 10.195], [7.957, 6.316, 8.193], [2.495, 1.077, 5.074]], "Sr": [[0.909, 5.094, 5.064], [3.5, 6.579, 7.176], [10.143, 3.291, 8.385]], "Ti": [[2.472, 1.858, 10.314], [0.586, 6.305, 8.984]]}}, "structure_relaxed_by_dft": {"cubic_cell_side_angstrom": 10.527, "positions_angstrom": {"La": [[5.827, 4.016, 9.26], [8.798, 4.374, 1.407], [4.116, 8.367, 3.703], [8.404, 0.332, 2.281], [4.87, 10.383, 8.36], [10.268, 9.976, 9.144], [4.732, 1.158, 2.186], [7.733, 4.636, 5.356], [2.557, 4.813, 1.208], [6.161, 7.506, 0.781]], "O": [[5.326, 3.025, 5.1], [4.461, 3.833, 2.321], [9.765, 3.163, 5.665], [1.559, 8.365, 0.122], [0.39, 7.406, 2.375], [1.982, 2.187, 1.592], [10.286, 8.785, 5.906], [3.627, 7.013, 1.185], [0.909, 4.147, 2.824], [6.503, 0.986, 3.815], [7.108, 4.179, 3.164], [4.187, 8.321, 9.503], [6.268, 1.676, 9.118], [6.304, 5.004, 0.9], [8.304, 3.043, 10.016], [0.193, 5.017, 10.266], [9.292, 0.487, 4.773], [2.968, 2.308, 6.051], [4.631, 4.184, 7.319], [1.064, 1.353, 9.341], [6.674, 9.008, 8.143], [7.536, 2.138, 5.914], [6.846, 1.766, 1.174], [0.818, 5.369, 7.556], [3.271, 4.863, 5.267], [10.363, 9.792, 1.258], [2.49, 6.32, 9.502], [5.38, 0.646, 6.334], [5.589, 9.341, 2.083], [2.206, 7.767, 5.425], [5.206, 8.095, 6.056], [3.769, 0.653, 10.434], [7.624, 9.264, 5.708], [9.553, 1.041, 7.347], [8.241, 4.751, 7.742], [8.988, 8.713, 3.596], [8.4, 6.895, 1.692], [1.402, 8.529, 7.862], [8.366, 0.3, 10.256], [3.31, 3.423, 10.006], [5.486, 6.313, 3.021], [2.275, 9.249, 2.534], [9.304, 6.046, 4.038], [1.319, 1.747, 4.101], [3.666, 0.48, 4.146], [9.347, 7.082, 8.762], [7.503, 6.911, 6.729], [1.864, 10.413, 5.996], [9.844, 2.215, 2.287], [6.757, 6.292, 9.208]], "Si": [[9.373, 7.226, 2.931], [3.017, 7.637, 10.337], [1.03, 8.791, 1.673], [4.006, 3.603, 5.92], [1.373, 8.856, 6.273], [5.758, 4.807, 2.458], [9.126, 1.687, 5.945], [9.075, 9.41, 5.083], [6.67, 8.36, 6.676], [0.841, 2.515, 2.753], [6.118, 1.553, 5.268], [7.474, 1.638, 10.195], [8.015, 6.299, 8.199], [2.49, 1.077, 5.051]], "Sr": [[0.924, 5.217, 5.058], [3.561, 6.57, 7.168], [10.207, 3.25, 8.359]], "Ti": [[2.472, 1.84, 10.342], [0.585, 6.275, 9.009]]}}, "run_times": ["a learned potential's quench at 7 K/ps in LAMMPS, 4 melts to a run, 4 runs (398 to 401 atoms): 3,347 to 3,734 s each on 4 vCPUs (AMD EPYC).", "a learned potential's quench of 6 small cells in LAMMPS (79 atoms): 203 s on 4 vCPUs (AMD EPYC).", "r²SCAN relaxation, 6 runs (77 to 82 atoms): 33 to 151 s each on 16 vCPUs (AMD EPYC, Intel Xeon).", "r²SCAN single point, 6 runs (77 to 82 atoms): 8 to 11 s each on 16 vCPUs (AMD EPYC, Intel Xeon).", "HSE06 single point, 6 runs (77 to 82 atoms): 24 to 38 s each on 16 vCPUs (AMD EPYC, Intel Xeon)."]}